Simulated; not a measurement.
{"series": "Wet etching by HF₂⁻, with 4 further water molecules: Si(OSiH₃)–OSiH₃, with OH or F on the centre", "what_changes": "the number of F groups on the centre", "about": "These values are gathered from the members' own records, and the series may have further members that aren't given here. A pair of members is compared in the methods that have both. The methods disagree on it if two put it in opposite orders, each by more than any stated margin, and it's otherwise too close to tell if one is within that margin. Signs are counted likewise. A percentage is null where the mean size is within the margin. Agreement between methods doesn't show that they're right.", "quantities": [{"quantity": "the free-energy barrier at 25 °C, in kJ/mol, as the largest rise from the separate reactants, their complex or an intermediate", "methods_and_checks": ["Each cluster is a free molecule, whose name gives the bond that breaks after a dash, or as atoms 1 and 2 of its SMILES, and one step's rate isn't a film's etch rate. The functionals' values are def2-TZVPD single points by PySCF 2.15.1, in SMD water unless another continuum is named, on B3LYP-D4's structures, which a learned potential proposed, and with B3LYP-D4's vibrations. Any CCSD(T) is Psi4 1.11's DLPNO, with MP2's correction to the basis limit and ωB97M-V's solvation. The separate reactants are the cluster alone, and the etchant with its waters, each at 1 mol/L but for water, which is pure. Every method's barrier is along the path whose top is the lowest found by ωB97M-V, though it may start from a minimum beside that path, and every method's highest free energy is on that same path, which needn't be the lowest by the other methods. These calculations missed their check against measurements. ωB97M-V's barriers are 13 kJ/mol (17%) off on average for molecules in water, and order 49 of 53 clearly different pairs rightly, but its differences are about as far off as the measured ones are large. Against films' etch rates it's 27 kJ/mol (30%) off for Si, Ge and their compounds, and 44 (54%) too low for metals' oxides. It orders only 24 of 35 clear pairs of films rightly, and wrongly makes nitride faster than silica in dilute HF, and Ge slower than Si in H₂O₂."], "members": [{"member": "Si(OSiH₃)(OH)₂–OSiH₃", "note": "Associative.", "ωB97M-V": 50.6, "PBE0-D3(BJ)": 53.5, "r²SCAN-D4": 35.8, "LC-ωPBE-D3(BJ)": 61.1, "ωB97M-V in C-PCM": 52.7}, {"member": "Si(OSiH₃)F₂–OSiH₃", "note": "Associative. Its record lists a doubt.", "ωB97M-V": 34.6, "PBE0-D3(BJ)": 39.0, "r²SCAN-D4": 25.6, "LC-ωPBE-D3(BJ)": 41.1, "ωB97M-V in C-PCM": 37.2}], "agreement": {"margin": 4.0, "all methods": {"on_each_member's_sign": {"agree": 2, "disagree": 0}, "on_each_pair's_order": {"agree": 1, "disagree": 0}}, "PBE0-D3(BJ) against ωB97M-V": {"on_each_member's_sign": {"agree": 2, "disagree": 0}, "on_each_pair's_order": {"agree": 1, "disagree": 0}, "mean_difference": 3.65, "mean_absolute_difference_as_percent_of_the_mean_size": 8.6, "mean_absolute_difference_in_changes_between_members_as_percent_of_their_mean_size": 9.4}, "r²SCAN-D4 against ωB97M-V": {"on_each_member's_sign": {"agree": 2, "disagree": 0}, "on_each_pair's_order": {"agree": 1, "disagree": 0}, "mean_difference": -11.9, "mean_absolute_difference_as_percent_of_the_mean_size": 27.9, "mean_absolute_difference_in_changes_between_members_as_percent_of_their_mean_size": 36.3}, "LC-ωPBE-D3(BJ) against ωB97M-V": {"on_each_member's_sign": {"agree": 2, "disagree": 0}, "on_each_pair's_order": {"agree": 1, "disagree": 0}, "mean_difference": 8.5, "mean_absolute_difference_as_percent_of_the_mean_size": 20.0, "mean_absolute_difference_in_changes_between_members_as_percent_of_their_mean_size": 25.0}, "ωB97M-V in C-PCM against ωB97M-V": {"on_each_member's_sign": {"agree": 2, "disagree": 0}, "on_each_pair's_order": {"agree": 1, "disagree": 0}, "mean_difference": 2.35, "mean_absolute_difference_as_percent_of_the_mean_size": 5.5, "mean_absolute_difference_in_changes_between_members_as_percent_of_their_mean_size": 3.1}}}, {"quantity": "the path's highest free energy above the separate reactants at 25 °C, in kJ/mol", "methods_and_checks": ["Each cluster is a free molecule, whose name gives the bond that breaks after a dash, or as atoms 1 and 2 of its SMILES, and one step's rate isn't a film's etch rate. The functionals' values are def2-TZVPD single points by PySCF 2.15.1, in SMD water unless another continuum is named, on B3LYP-D4's structures, which a learned potential proposed, and with B3LYP-D4's vibrations. Any CCSD(T) is Psi4 1.11's DLPNO, with MP2's correction to the basis limit and ωB97M-V's solvation. The separate reactants are the cluster alone, and the etchant with its waters, each at 1 mol/L but for water, which is pure. Every method's barrier is along the path whose top is the lowest found by ωB97M-V, though it may start from a minimum beside that path, and every method's highest free energy is on that same path, which needn't be the lowest by the other methods. These calculations missed their check against measurements. ωB97M-V's barriers are 13 kJ/mol (17%) off on average for molecules in water, and order 49 of 53 clearly different pairs rightly, but its differences are about as far off as the measured ones are large. Against films' etch rates it's 27 kJ/mol (30%) off for Si, Ge and their compounds, and 44 (54%) too low for metals' oxides. It orders only 24 of 35 clear pairs of films rightly, and wrongly makes nitride faster than silica in dilute HF, and Ge slower than Si in H₂O₂."], "members": [{"member": "Si(OSiH₃)(OH)₂–OSiH₃", "ωB97M-V": 50.6, "PBE0-D3(BJ)": 53.5, "r²SCAN-D4": 35.8, "LC-ωPBE-D3(BJ)": 61.1, "ωB97M-V in C-PCM": 52.7}, {"member": "Si(OSiH₃)F₂–OSiH₃", "ωB97M-V": 34.6, "PBE0-D3(BJ)": 39.0, "r²SCAN-D4": 25.6, "LC-ωPBE-D3(BJ)": 41.1, "ωB97M-V in C-PCM": 37.2}], "agreement": {"margin": 4.0, "all methods": {"on_each_member's_sign": {"agree": 2, "disagree": 0}, "on_each_pair's_order": {"agree": 1, "disagree": 0}}, "PBE0-D3(BJ) against ωB97M-V": {"on_each_member's_sign": {"agree": 2, "disagree": 0}, "on_each_pair's_order": {"agree": 1, "disagree": 0}, "mean_difference": 3.65, "mean_absolute_difference_as_percent_of_the_mean_size": 8.6, "mean_absolute_difference_in_changes_between_members_as_percent_of_their_mean_size": 9.4}, "r²SCAN-D4 against ωB97M-V": {"on_each_member's_sign": {"agree": 2, "disagree": 0}, "on_each_pair's_order": {"agree": 1, "disagree": 0}, "mean_difference": -11.9, "mean_absolute_difference_as_percent_of_the_mean_size": 27.9, "mean_absolute_difference_in_changes_between_members_as_percent_of_their_mean_size": 36.3}, "LC-ωPBE-D3(BJ) against ωB97M-V": {"on_each_member's_sign": {"agree": 2, "disagree": 0}, "on_each_pair's_order": {"agree": 1, "disagree": 0}, "mean_difference": 8.5, "mean_absolute_difference_as_percent_of_the_mean_size": 20.0, "mean_absolute_difference_in_changes_between_members_as_percent_of_their_mean_size": 25.0}, "ωB97M-V in C-PCM against ωB97M-V": {"on_each_member's_sign": {"agree": 2, "disagree": 0}, "on_each_pair's_order": {"agree": 1, "disagree": 0}, "mean_difference": 2.35, "mean_absolute_difference_as_percent_of_the_mean_size": 5.5, "mean_absolute_difference_in_changes_between_members_as_percent_of_their_mean_size": 3.1}}}]}